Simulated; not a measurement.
{"formula": "YMo2SiC", "space_group": "Cmcm", "property": "Bader charges", "method": {"name": "r²SCAN, with Bader's analysis of the density", "program": "our DFT code", "known_error": "In our tests on over 100 crystals, our DFT code's and VASP's mean charges of an element differed by 0.01 e in the median, and by about 0.3 e at most, in perchlorates, where our DFT code's match a calculation with all the electrons."}, "notes": ["A Bader charge is not an oxidation state: in a salt it's usually smaller, and in an alloy it also counts how the atoms share the space.", "Our own script averages the atoms' charges, and gives any maximum of the density on a bond between two like atoms of a non-metal or metalloid to those atoms.", "Electrons between the atoms, as in an electride, count as an atom's unless the density has a maximum there."], "values": {"mean_charges_e": {"Y": 1.82, "Mo": 0.38, "Si": -0.92, "C": -1.65}, "mean_basin_volumes_Å3": {"Y": 14.5, "Mo": 16.6, "Si": 17.9, "C": 14.9}}, "structure": {"cell": {"a": 3.707, "b": 11.368, "c": 7.648}, "sites": [["Y", "4c", 0, 0.4654, 0.25], ["Mo", "8f", 0, 0.1697, 0.0593], ["Si", "4c", 0, 0.7463, 0.25], ["C", "4a", 0, 0, 0]], "relaxed_in": "r²SCAN", "starting_structure": "a guess, made by putting other elements into another crystal's structure, and relaxing or resizing it with learned potentials"}, "ground_state": {"method": "r²SCAN", "program": "our DFT code", "energy_above_hull_meV_per_atom": 23, "magnetic_order": "none"}, "run_times": {"this_property": ["Our DFT code, r²SCAN single point with Bader charges (10 atoms, 600 k-points): 31 s on 4 vCPUs (AMD EPYC)."]}}